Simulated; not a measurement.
{"series": "Wet etching by F⁻, with no further water molecules: Si(OH)₃ bound to N", "what_changes": "the group that leaves", "about": "These values are gathered from the members' own records, and the series may have further members that aren't given here. A pair of members is compared in the methods that have both. The methods disagree on it if two put it in opposite orders, each by more than any stated margin, and it's otherwise too close to tell if one is within that margin. Signs are counted likewise. A percentage is null where the mean size is within the margin. Agreement between methods doesn't show that they're right.", "quantities": [{"quantity": "the free-energy barrier at 25 °C, in kJ/mol, as the largest rise from the separate reactants, their complex or an intermediate", "methods_and_checks": ["Each cluster is a free molecule, whose name gives the bond that breaks after a dash, or as atoms 1 and 2 of its SMILES, and one step's rate isn't a film's etch rate. The functionals' values are def2-TZVPD single points by PySCF 2.15.1, in SMD water unless another continuum is named, on B3LYP-D4's structures, which a learned potential proposed, and with B3LYP-D4's vibrations. Any CCSD(T) is Psi4 1.11's DLPNO, with MP2's correction to the basis limit and ωB97M-V's solvation. The separate reactants are the cluster alone, and the etchant with its waters, each at 1 mol/L but for water, which is pure. Every method's barrier is along the path whose top is the lowest found by ωB97M-V, though it may start from a minimum beside that path, and every method's highest free energy is on that same path, which needn't be the lowest by the other methods. These calculations missed their check against measurements. ωB97M-V's barriers are 13 kJ/mol (17%) off on average for molecules in water, and order 49 of 53 clearly different pairs rightly, but its differences are about as far off as the measured ones are large. Against films' etch rates it's 27 kJ/mol (30%) off for Si, Ge and their compounds, and 44 (54%) too low for metals' oxides. It orders only 24 of 35 clear pairs of films rightly, and wrongly makes nitride faster than silica in dilute HF, and Ge slower than Si in H₂O₂.", "The continuum alone hydrates a small ion too weakly, so with few waters the separate reactants lie too high, by tens of kJ/mol where there are none, and the levels above them are too low. The barrier can still be much higher, with so little water to carry a proton or hydrate the group that leaves."], "members": [{"member": "Si(OH)₃–NH₂", "note": "Associative.", "ωB97M-V": 53.3, "PBE0-D3(BJ)": 60.6, "r²SCAN-D4": 54.5, "LC-ωPBE-D3(BJ)": 58.3, "CCSD(T)": 56.9, "ωB97M-V in C-PCM": 72.1}, {"member": "Si(OH)₃–NHSiH₃", "note": "Associative.", "ωB97M-V": 79.8, "PBE0-D3(BJ)": 70.7, "r²SCAN-D4": 71.0, "LC-ωPBE-D3(BJ)": 86.0, "CCSD(T)": 76.0, "ωB97M-V in C-PCM": 72.5}], "agreement": {"margin": 4.0, "all methods": {"on_each_member's_sign": {"agree": 2, "disagree": 0}, "on_each_pair's_order": {"agree": 0, "disagree": 0, "too_close_to_tell": 1}}, "PBE0-D3(BJ) against ωB97M-V": {"on_each_member's_sign": {"agree": 2, "disagree": 0}, "on_each_pair's_order": {"agree": 1, "disagree": 0}, "mean_difference": -0.9, "mean_absolute_difference_as_percent_of_the_mean_size": 12.3, "mean_absolute_difference_in_changes_between_members_as_percent_of_their_mean_size": 61.9}, "r²SCAN-D4 against ωB97M-V": {"on_each_member's_sign": {"agree": 2, "disagree": 0}, "on_each_pair's_order": {"agree": 1, "disagree": 0}, "mean_difference": -3.8, "mean_absolute_difference_as_percent_of_the_mean_size": 7.5, "mean_absolute_difference_in_changes_between_members_as_percent_of_their_mean_size": 37.7}, "LC-ωPBE-D3(BJ) against ωB97M-V": {"on_each_member's_sign": {"agree": 2, "disagree": 0}, "on_each_pair's_order": {"agree": 1, "disagree": 0}, "mean_difference": 5.6, "mean_absolute_difference_as_percent_of_the_mean_size": 8.4, "mean_absolute_difference_in_changes_between_members_as_percent_of_their_mean_size": 4.5}, "CCSD(T) against ωB97M-V": {"on_each_member's_sign": {"agree": 2, "disagree": 0}, "on_each_pair's_order": {"agree": 1, "disagree": 0}, "mean_difference": -0.1, "mean_absolute_difference_as_percent_of_the_mean_size": 5.6, "mean_absolute_difference_in_changes_between_members_as_percent_of_their_mean_size": 27.9}, "ωB97M-V in C-PCM against ωB97M-V": {"on_each_member's_sign": {"agree": 2, "disagree": 0}, "on_each_pair's_order": {"agree": 0, "disagree": 0, "too_close_to_tell": 1}, "mean_difference": 5.75, "mean_absolute_difference_as_percent_of_the_mean_size": 19.6, "mean_absolute_difference_in_changes_between_members_as_percent_of_their_mean_size": 98.5}}}, {"quantity": "the path's highest free energy above the separate reactants at 25 °C, in kJ/mol", "methods_and_checks": ["Each cluster is a free molecule, whose name gives the bond that breaks after a dash, or as atoms 1 and 2 of its SMILES, and one step's rate isn't a film's etch rate. The functionals' values are def2-TZVPD single points by PySCF 2.15.1, in SMD water unless another continuum is named, on B3LYP-D4's structures, which a learned potential proposed, and with B3LYP-D4's vibrations. Any CCSD(T) is Psi4 1.11's DLPNO, with MP2's correction to the basis limit and ωB97M-V's solvation. The separate reactants are the cluster alone, and the etchant with its waters, each at 1 mol/L but for water, which is pure. Every method's barrier is along the path whose top is the lowest found by ωB97M-V, though it may start from a minimum beside that path, and every method's highest free energy is on that same path, which needn't be the lowest by the other methods. These calculations missed their check against measurements. ωB97M-V's barriers are 13 kJ/mol (17%) off on average for molecules in water, and order 49 of 53 clearly different pairs rightly, but its differences are about as far off as the measured ones are large. Against films' etch rates it's 27 kJ/mol (30%) off for Si, Ge and their compounds, and 44 (54%) too low for metals' oxides. It orders only 24 of 35 clear pairs of films rightly, and wrongly makes nitride faster than silica in dilute HF, and Ge slower than Si in H₂O₂.", "The continuum alone hydrates a small ion too weakly, so with few waters the separate reactants lie too high, by tens of kJ/mol where there are none, and the levels above them are too low. The barrier can still be much higher, with so little water to carry a proton or hydrate the group that leaves."], "members": [{"member": "Si(OH)₃–NH₂", "ωB97M-V": 22.0, "PBE0-D3(BJ)": 24.1, "r²SCAN-D4": 12.6, "LC-ωPBE-D3(BJ)": 28.8, "CCSD(T)": 23.2, "ωB97M-V in C-PCM": 41.8}, {"member": "Si(OH)₃–NHSiH₃", "ωB97M-V": 30.9, "PBE0-D3(BJ)": 27.6, "r²SCAN-D4": 15.8, "LC-ωPBE-D3(BJ)": 47.0, "CCSD(T)": 23.9, "ωB97M-V in C-PCM": 29.8}], "agreement": {"margin": 4.0, "all methods": {"on_each_member's_sign": {"agree": 2, "disagree": 0}, "on_each_pair's_order": {"agree": 0, "disagree": 1}}, "PBE0-D3(BJ) against ωB97M-V": {"on_each_member's_sign": {"agree": 2, "disagree": 0}, "on_each_pair's_order": {"agree": 0, "disagree": 0, "too_close_to_tell": 1}, "mean_difference": -0.6, "mean_absolute_difference_as_percent_of_the_mean_size": 10.2, "mean_absolute_difference_in_changes_between_members_as_percent_of_their_mean_size": 60.7}, "r²SCAN-D4 against ωB97M-V": {"on_each_member's_sign": {"agree": 2, "disagree": 0}, "on_each_pair's_order": {"agree": 0, "disagree": 0, "too_close_to_tell": 1}, "mean_difference": -12.2, "mean_absolute_difference_as_percent_of_the_mean_size": 46.3, "mean_absolute_difference_in_changes_between_members_as_percent_of_their_mean_size": 64.0}, "LC-ωPBE-D3(BJ) against ωB97M-V": {"on_each_member's_sign": {"agree": 2, "disagree": 0}, "on_each_pair's_order": {"agree": 1, "disagree": 0}, "mean_difference": 11.5, "mean_absolute_difference_as_percent_of_the_mean_size": 43.3, "mean_absolute_difference_in_changes_between_members_as_percent_of_their_mean_size": 104.5}, "CCSD(T) against ωB97M-V": {"on_each_member's_sign": {"agree": 2, "disagree": 0}, "on_each_pair's_order": {"agree": 0, "disagree": 0, "too_close_to_tell": 1}, "mean_difference": -2.9, "mean_absolute_difference_as_percent_of_the_mean_size": 15.5, "mean_absolute_difference_in_changes_between_members_as_percent_of_their_mean_size": 92.1}, "ωB97M-V in C-PCM against ωB97M-V": {"on_each_member's_sign": {"agree": 2, "disagree": 0}, "on_each_pair's_order": {"agree": 0, "disagree": 1}, "mean_difference": 9.35, "mean_absolute_difference_as_percent_of_the_mean_size": 39.5, "mean_absolute_difference_in_changes_between_members_as_percent_of_their_mean_size": 234.8}}}]}